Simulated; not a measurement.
{"what": "the In 3d XPS line, atom by atom", "series": ["the In 3d line in this stack, by the atom's bonds and depth, with typical atoms of the commonest and the most unlike bondings"], "stack": "amorphous HfO₂ on amorphous In₂O₃", "model": "The clean cell has 250 atoms and is 11.0 × 11.0 Å in the plane. It repeats 14 Å of amorphous In₂O₃ and 12 Å of amorphous HfO₂, with no vacuum. The periodic stack has 14 Å of amorphous In₂O₃ and 12 Å of amorphous HfO₂, with two abrupt interfaces and no hydrogen. Both glasses were melted and quenched together, with walls to keep their cations from mixing, on the learned potential NEP89, and then annealed on the learned potential PET-MAD, while a restraint kept the layers from polarising along the normal. This one was chosen from 8 that r²SCAN relaxed, by their energies, gaps, built-in fields and odd coordinations. r²SCAN aged it by keeping whichever of 420 local disturbances lowered it without ordering the glass further, and relaxed its atoms and its period at a fixed area. It is one model of many possible local structures.", "method": "XPS binding energies by ΔSCF in VASP 6.6.1, with plane waves to 420 eV and PAW potentials, in the screened hybrid HSE06, the meta-GGA r²SCAN and the GGA PBEsol, each self-consistent. A binding energy is the total energy with one core electron taken from one atom, less the ground state's, with the atoms held. The valence electrons relax about the hole. The hole is spherical and has no spin, and the other core electrons are frozen, so there are no multiplets, spin–orbit splittings, satellites or widths. The structures were relaxed beforehand in our DFT code's HSE06. The runs have the one k-point (¼, ¼, ¼). The electron leaves the cell, and the hole's periodic images are removed by this study's own solution of Komsa and Pasquarello's model, with the layers' calculated optical permittivities. That leaves a lone hole at its nearest interface, with the thick layer on each side going on for ever, and with any layer of under 8.5 Å between them as it is. No layer has free carriers. The PAW files are Hf_sv_GW, In_d and O. VASP's warning from BRMIX comes once, as a charged cell's run starts from neutral atoms' densities, and is harmless there. Where mixing didn't settle, a run went on by direct minimisation, and any error from FEXCP is that first try's.", "known_errors": "Against measurements, this study's HSE06 values (r²SCAN's at metals) were off on average by 0.32 eV (28.4%) in 55 shifts of atoms at interfaces or defects (with the right sign in 50 of the 51 of 0.3 eV or more), 0.33 eV (12.1%) in 16 shifts between layers (with the right sign in 16 of the 16 of 0.3 eV or more) and 0.42 eV (42% of a typical shift of 1 eV) in 38 lines counted from another element's or from a metal's Fermi level. Our marks are 25% with nine right signs in ten for each of the first two groups, and 0.5 eV for the third. By those, the first misses. Without GeO₂'s values, whose miss led us to change Ge's PAW file, the first group was 0.29 eV (26.6%) off, and the first misses. 49 more measured values have no calculated one. A measured peak's assignment to a bonding is itself often inferred, and some were measured on another shell, as Ga's and Ge's 3d. Of the shifts in the first two groups, In's 2 were 0.20 eV (41%) off, too small. As a test of the frozen core, HSE06's shifts between gas molecules were set against all-electron ΔSCF in PySCF: In 3d was, in one shift, within 0.01 eV (1%). In r²SCAN, a cell of twice the area moved six shifts in three clean stacks by up to 0.04 eV (4% of a shift of 1 eV), and a 4 × 4 mesh of k-points by up to 0.01. A shift between two layers includes this model's interface dipole. Its error can only be judged from the band offsets, which have the functional's own error too.", "conventions": "A shift is positive where the binding energy is higher, and counts from a layer's mean line in the clean stack: In 3d from that of the amorphous In₂O₃. A mean line is that of the layer's regular inner atoms, with their mean initial state and the mean screening of up to three of them. A shift's initial-state part is that of the core's Kohn–Sham level in the ground state, and its final-state part is the rest, which comes from how the hole is screened. Each binding energy is calculated as a difference from the same line in a gas. A shift uses no measured value. The valence edge of amorphous In₂O₃ is its bulk's, at the layer's middle in the clean stack, in each functional's own bands, and a crystal's includes spin–orbit coupling. Its distance from this cell's last filled level is our DFT code's, with r²SCAN's for PBEsol. A measurement from the Fermi level is higher by that level's height over the edge. An IAO charge is an atom's charge in our DFT code's intrinsic atomic orbitals, in HSE06, without the hole. Atoms keep their numbers in the clean stack. A depth counts from the plane that divides two layers, which an interface's own atoms can lie on either side of. Interface 1 is amorphous In₂O₃ under amorphous HfO₂. Interface 2 is amorphous In₂O₃ over amorphous HfO₂.", "mean_lines": [{"line": "In 3d", "layer": "amorphous In₂O₃", "inner_atoms": 30, "of_which_a_hole_counts_in_the_mean": 3, "shift_eV": "the zero", "In 3d binding energy from the valence edge of amorphous In₂O₃, less that of gaseous InCl₃ from the vacuum, eV": {"HSE06": -11.24, "r²SCAN": -10.57, "PBEsol": -10.33}, "standard_deviation_of_their_initial_state_shifts_in_PBEsol_eV": 0.19, "slope_of_the_layer's_initial_state_shifts_along_z_in_PBEsol_eV_per_nm": -0.18, "part of the line that is screening by the other layers, in the continuum model, eV": 0.0}], "atoms_with_a_hole": [{"atom": "In23", "place": "7.0 Å into the amorphous In₂O₃ from interface 1", "bonds_angstrom": {"O117": 2.157, "O109": 2.168, "O127": 2.178, "O73": 2.231, "O96": 2.277, "O111": 2.357}, "iao_charge": 1.23, "In 3d shift, eV": {"HSE06": 0.21, "r²SCAN": 0.21, "PBEsol": 0.19}, "parts_of_PBEsol's_shift_eV": {"initial_state": 0.2, "final_state": -0.01}}, {"atom": "In15", "place": "5.1 Å into the amorphous In₂O₃ from interface 1", "bonds_angstrom": {"O64": 2.089, "O87": 2.121, "O127": 2.131, "O88": 2.22, "O96": 2.305, "O111": 2.378}, "iao_charge": 1.22, "In 3d shift, eV": {"HSE06": -0.31, "r²SCAN": -0.29, "PBEsol": -0.26}, "parts_of_PBEsol's_shift_eV": {"initial_state": -0.27, "final_state": 0.01}}, {"atom": "In29", "place": "1.4 Å into the amorphous In₂O₃ from interface 1", "bonds_angstrom": {"O250": 2.067, "O87": 2.13, "O102": 2.152, "O112": 2.152, "O130": 2.177}, "iao_charge": 1.25, "In 3d shift, eV": {"HSE06": -0.11, "r²SCAN": -0.11, "PBEsol": -0.06}, "parts_of_PBEsol's_shift_eV": {"initial_state": -0.07, "final_state": 0.01}}, {"atom": "In6", "place": "0.9 Å into the amorphous HfO₂ from interface 2", "bonds_angstrom": {"O248": 2.057, "O244": 2.088, "O215": 2.104, "O196": 2.16}, "iao_charge": 1.22, "In 3d shift, eV": {"HSE06": 0.28, "r²SCAN": 0.28, "PBEsol": 0.29}, "parts_of_PBEsol's_shift_eV": {"initial_state": 0.28, "final_state": 0.01}}, {"atom": "In40", "place": "0.3 Å into the amorphous HfO₂ from interface 2", "bonds_angstrom": {"O221": 2.109, "O94": 2.135, "O63": 2.192, "O179": 2.204, "O199": 2.212, "O192": 2.259}, "iao_charge": 1.21, "In 3d shift, eV": {"HSE06": 0.13, "r²SCAN": 0.15, "PBEsol": 0.16}, "parts_of_PBEsol's_shift_eV": {"initial_state": 0.14, "final_state": 0.02}}, {"atom": "In16", "place": "3.4 Å into the amorphous In₂O₃ from interface 2", "bonds_angstrom": {"O78": 2.002, "O62": 2.037, "O240": 2.062, "O80": 2.088}, "iao_charge": 1.2, "In 3d shift, eV": {"HSE06": 0.2, "r²SCAN": 0.18, "PBEsol": 0.2}, "parts_of_PBEsol's_shift_eV": {"initial_state": 0.22, "final_state": -0.02}}, {"atom": "In37", "place": "4.6 Å into the amorphous In₂O₃ from interface 2", "bonds_angstrom": {"O240": 2.198, "O223": 2.21, "O53": 2.218, "O54": 2.232, "O71": 2.241, "O80": 2.305, "O83": 2.404}, "iao_charge": 1.22, "In 3d shift, eV": {"HSE06": -0.01, "r²SCAN": 0.01, "PBEsol": -0.02}, "parts_of_PBEsol's_shift_eV": {"initial_state": -0.03, "final_state": 0.01}}, {"atom": "In41", "place": "5.0 Å into the amorphous In₂O₃ from interface 2", "bonds_angstrom": {"O75": 2.119, "O58": 2.125, "O194": 2.131, "O99": 2.186, "O69": 2.266}, "iao_charge": 1.23, "In 3d shift, eV": {"HSE06": 0.35, "r²SCAN": 0.33, "PBEsol": 0.3}, "parts_of_PBEsol's_shift_eV": {"initial_state": 0.31, "final_state": -0.01}}, {"atom": "In39", "place": "7.0 Å into the amorphous In₂O₃ from interface 2", "bonds_angstrom": {"O226": 2.062, "O58": 2.18, "O117": 2.182, "O125": 2.258, "O97": 2.324, "O109": 2.371}, "iao_charge": 1.26, "In 3d shift, eV": {"HSE06": 0.05, "r²SCAN": 0.04, "PBEsol": 0.03}, "parts_of_PBEsol's_shift_eV": {"initial_state": 0.03, "final_state": 0.0}}], "agreement_of_the_functionals_on_those_shifts": {"margin": 0.1, "all methods": {"on_each_atom's_sign": {"agree": 6, "disagree": 0, "too_close_to_tell": 3}, "on_each_pair's_order": {"agree": 25, "disagree": 0, "too_close_to_tell": 11}}, "r²SCAN against HSE06": {"on_each_atom's_sign": {"agree": 7, "disagree": 0, "too_close_to_tell": 2}, "on_each_pair's_order": {"agree": 27, "disagree": 0, "too_close_to_tell": 9}, "mean_difference": 0.00111, "mean_absolute_difference_as_percent_of_the_mean_size": 6.7, "mean_absolute_difference_in_changes_between_atoms_as_percent_of_their_mean_size": 7.7}, "PBEsol against HSE06": {"on_each_atom's_sign": {"agree": 6, "disagree": 0, "too_close_to_tell": 3}, "on_each_pair's_order": {"agree": 25, "disagree": 0, "too_close_to_tell": 11}, "mean_difference": 0.00444, "mean_absolute_difference_as_percent_of_the_mean_size": 14.5, "mean_absolute_difference_in_changes_between_atoms_as_percent_of_their_mean_size": 16.6}}, "PBEsol's initial-state shifts of all the In atoms, with no hole": [{"layer": "amorphous In₂O₃", "bonded_to": "four O", "atoms": 4, "mean_eV": 0.24, "range_eV": [0.21, 0.28]}, {"layer": "amorphous In₂O₃", "bonded_to": "five O", "atoms": 17, "mean_eV": 0.0, "range_eV": [-0.2, 0.31]}, {"layer": "amorphous In₂O₃", "bonded_to": "six O", "atoms": 30, "mean_eV": -0.09, "range_eV": [-0.49, 0.22]}, {"layer": "amorphous In₂O₃", "bonded_to": "seven O", "atoms": 1, "mean_eV": -0.03}], "median minutes for one hole on 32 CPUs, with each functional starting from the last one's orbitals": {"PBEsol": 7.3, "r²SCAN": 6.4, "HSE06": 52.6}, "run_times": ["single points of the ground state in VASP, in PBEsol, then r²SCAN, then HSE06 (250 atoms): 4,957 s on 32 vCPUs (Intel Xeon).", "single points with a core hole in VASP, in PBEsol, then r²SCAN, then HSE06, 9 runs (250 atoms): 3,056 to 7,631 s each on 32 vCPUs (AMD EPYC, Intel Xeon)."]}